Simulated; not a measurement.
{"formula": "Fr2Rb3IO6", "space_group": "C2/m", "property": "effective masses", "method": {"name": "r²SCAN without spin–orbit coupling or phonons, as the bare bands' conductivity masses, averaged over each edge's carriers at 300 K", "program": "The DFT code and BoltzTraP2 26.3.1"}, "notes": ["A carrier's mass is the harmonic mean over directions.", "The distance to the next band is the least at one k-point, among the states within 0.1 eV of the edge.", "Coordinates of k are in the reciprocal axes of the conventional cell.", "The remaining notes are on the crystal's structure and ground state.", "Nearly all the compounds of Fr from which the hull is built are copies of like elements' compounds, so a missing competing phase is likelier than usual.", "The gap in r²SCAN is typically 20 to 30% too narrow, by our tests."], "caution": "Some of these results are doubtful; see the notes after them.", "structure": {"cell": {"a": 6.846, "b": 11.772, "c": 6.85, "beta": 112.46}, "sites": [["Fr", "4g", 0, 0.3247, 0], ["Rb", "2a", 0, 0, 0], ["Rb", "4h", 0, 0.1656, 0.5], ["I", "2d", 0, 0.5, 0.5], ["O", "4i", 0.3377, 0, 0.6744], ["O", "8j", 0.1812, 0.3852, 0.6752]], "relaxed_in": "r²SCAN", "starting_structure": "a guess, made by putting other elements into another crystal's structure, with its cell estimated from like compounds, by learned potentials and a fit to DFT's volumes"}, "values": {"electron_mass_mₑ": 0.39, "electron_masses_by_direction_mₑ": {"normal to the bc plane": 0.38, "along b": 0.39, "along c": 0.39}, "electron_density_of_states_mass_mₑ": 0.38, "effective_density_of_conduction_states_at_300_K_per_cm3": 5.9e+18, "conduction_bottom_at": "Γ", "distance_to_the_next_conduction_band_eV": 2.37, "hole_mass_mₑ": 8.0, "hole_masses_by_direction_mₑ": {"along [101]": 3.8, "along [10−1]": 14, "along b": 26}, "hole_density_of_states_mass_mₑ": 14, "effective_density_of_valence_states_at_300_K_per_cm3": 1.4e+21, "valence_top_at": "zone-boundary point k = (0, 0, 0.5)", "distance_to_the_next_valence_band_eV": 0.0}, "ground_state": {"method": "r²SCAN", "program": "dft", "energy_above_hull_meV_per_atom": 0, "magnetic_order": "none"}, "notes_on_the_results": {"on_the_method": {"known_error": "We have no test on bands as narrow as its holes', whose masses depend strongly on the functional, and whose real carriers often hop as small polarons, while in our tests the electrons' masses of 12 semiconductors were 8% off HSE06's."}}, "run_times": {"this_property": ["r²SCAN single point with band energies, 5 runs (12 atoms, 32 k-points): from 7 s (bands at 68 k-points) to 36 s (bands at 305 k-points) on 16 vCPUs, summing to 1.8 min.", "r²SCAN single point with band energies, 2 runs (12 atoms, 32 k-points): 11 s (bands at 5 k-points) and 23 s (bands at 1 k-point) on 4 vCPUs.", "BoltzTraP2, band interpolation and Boltzmann transport (12 atoms, 4 bands, 457 irreducible k-points): 20 s on 4 vCPUs (AMD EPYC).", "Together these used 32 vCPU-minutes."]}}